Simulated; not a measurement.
{"material": "P-3m1 Ta₂C(10-10) on P6₃mc AlN(10-10)", "family": "metals on semiconductors and insulators", "design": {"substrate": "AlN", "film": "Ta2C", "fit": 1}, "method": "One abrupt interface between two stoichiometric slabs in vacuum, at 0 K, with the film strained to the substrate. Indices are on the axes of each space group's standard setting. Each crystal was relaxed beforehand in r²SCAN+rVV10 in VASP. The learned potential PET-MAD ranked its faces and endings, and with D3 chose the arrangement, and but for magnetic metals and some other magnets set the film's thinning and inner displacements and each slab's far face, which DFT holds as they are. r²SCAN+rVV10 in our DFT code (PAW, 480 eV, dipole correction) relaxed up to 6 Å on each side of the interface, and the same atoms of each slab alone, for up to three pairs of endings. The values are those of the pair with the highest work of separation less the cost of its two cuts, which is the potential's less what the bare slabs gain in DFT. Band edges are those of the unstrained bulk crystals in HSE06, plus any spin–orbit shift from r²SCAN in VASP, lined up by the atoms' potentials in each slab's middle, and followed to the interface along any field there.", "check_against_measurements": {"summary": "The barriers were compared with published measurements on 249 pairs, whatever face was measured and with a pair's two barriers related by its measured gap, and were 0.45 eV off for electrons and 0.53 for holes (root mean square), with the largest misses on wide gaps. Their differences between two substrates under one metal beat predicting none, though for electrons only narrowly without the gaps of over 5 eV, but those between two metals on one substrate didn't: they were 0.44 eV off against 0.38, though 70% of those measured at 0.2 eV or more had the right sign. The works were compared with those of 62 pairs, mostly from liquid drops on ceramics or glass and then raised by 28% (the median by which the solid metals' calculated surface energies exceed their liquids' measured surface tensions), and were 0.76 J/m² too high on average, most of all on nitrides, SiC and diamond, and their differences were worse than predicting none (1.04 against 0.54 J/m²). The dipole is unchecked. Where two metals' barriers were calculated to differ by 0.65 eV or more, the measured difference was typically a third of that, so a ranking of metals is the calculation's, and may not hold in real contacts. The 25 electron barriers that were calculated at 0.6 eV or less, with 1.5 eV or more for holes, were 0.5 eV too low on average. About a fifth of the library was added after this comparison: most of its magnets, ordered alloys and semimetals, every crystal of over 24 atoms, and those with Pr, Nd or a noble gas. Eleven electron barriers with those metals, seven of them Cr's, were then 0.77 eV off, or 0.43 without Cr on BN, which was 2.2 eV too low. Three more were stopped unfinished.", "properties": {"electron barrier": {"bar": "missed, with an error in a change of substrate of 0.63 eV, against a bar of 0.40 and 1.31 for predicting no change", "least_change_taken_as_resolved": "0.65 eV"}, "hole barrier": {"bar": "missed, with an error in a change of substrate of 0.80 eV, against a bar of 0.40 and 1.71 for predicting no change", "least_change_taken_as_resolved": "0.8 eV"}}, "failed": {"a barrier's change between two metals on one substrate": "an error of 0.44 eV, against a bar of 0.40 and 0.38 for predicting no change", "work of separation": "an error in a change of 1.04 J/m², against a bar of 0.45 and 0.54 for predicting no change"}}, "known_limit": "Against measurements of liquid metals on crystals with a gap, this method's works of separation did worse than predicting no change. They are those of ideal, clean faces, and can be many times the measured ones, above all on diamond, SiC and nitrides.", "warnings": ["Nothing tests how far the two crystals would react in time, or whether this interface could be grown. Other faces, endings or oxygen contents can give very different values."], "substrate": {"formula": "AlN", "space_group": "P6_3mc", "lattice_lengths_A": [3.102, 3.102, 4.972], "face": "(10-10)", "cells_in_the_ending": 1, "outer_planes_before_relaxing": "AlN, AlN at 0.9 Å, AlN at 2.7 Å", "on_the_relaxed_bare_face": "each element's outermost atom lies at a depth of 0.0 Å for N and 0.2 Å for Al", "hse06_gap_eV": 5.64, "r2scan_rvv10_gap_without_spin_orbit_coupling_eV": 4.88, "spin_orbit_coupling_included": false, "bare_ionisation_energy_eV": 6.85, "bare_electron_affinity_eV": 1.21}, "film": {"formula": "Ta2C", "space_group": "P-3m1", "lattice_lengths_A": [3.103, 3.103, 4.935], "face": "(10-10)", "cells_in_the_ending": 1, "outer_planes_before_relaxing": "Ta, Ta at 0.9 Å, C at 1.8 Å, Ta at 2.7 Å", "on_the_relaxed_bare_face": "each element's outermost atom lies at a depth of 0.0 Å for Ta and 1.7 Å for C", "note": "The lattice lengths are the unstrained crystal's, and the bare levels the strained film's.", "bare_work_function_eV": 4.34}, "fit": "1 cell of Ta₂C(10-10) on 1 of AlN(10-10), with [1-210] along [1-210], in 15.4 Å² and 43 atoms; the film is strained by +0.7% and +0.0% in the plane and −0.4% along its normal", "values": {"electron_barrier_eV": 2.59, "hole_barrier_eV": 3.06, "work_of_separation_J_per_m2": 4.5, "shortest_distance_across_A": 2.0, "interface_dipole_eV": 0.54}, "standard_errors": {}, "definitions": {"electron_barrier_eV": "The substrate's conduction edge less the Fermi level.", "hole_barrier_eV": "The Fermi level less the substrate's valence edge.", "work_of_separation_J_per_m2": "The energy to part the interface into two relaxed slabs, with the film still strained.", "shortest_distance_across_A": "The shortest distance between an atom of the substrate and one of the film.", "interface_dipole_eV": "How far joining raises the film's levels against the substrate's, from where a common vacuum level puts them."}, "search": ["the learned potential PET-MAD, with D3's dispersion, relaxed 48 placings of 3 pairs of endings, and has a work of separation of 4.60 J/m² for this one", "AlN ends, before relaxing and in one cell of its face, in AlN, AlN at 0.9 Å, AlN at 2.7 Å", "Ta₂C ends, before relaxing and in one cell of its face, in Ta, Ta at 0.9 Å, C at 1.8 Å, Ta at 2.7 Å"], "other_endings": ["in the same DFT with Ta₂C ending in Ta, C at 0.9 Å, Ta at 1.8 Å, Ta at 2.7 Å, which ranks 0.23 J/m² behind: electron barrier 1.56 eV, hole barrier 4.09 eV, dipole +1.08 eV and work of separation 3.98 J/m², with a bare work function of 3.84 eV for Ta₂C and C–Al nearest across (its joined cell's furthest atom, of Al, moved 0.28 Å)", "in the same DFT with Ta₂C ending in C, Ta at 0.9 Å, Ta at 1.8 Å, C at 2.7 Å, which ranks 1.05 J/m² behind: electron barrier 3.39 eV, hole barrier 2.26 eV, dipole +0.86 eV and work of separation 3.47 J/m², with a bare work function of 5.45 eV for Ta₂C and Ta–N nearest across (its joined cell's furthest atom, of Ta, moved 0.28 Å)"], "bonding": "shortest distance across 2.00 Å (Ta–N, the film's atom first); contacts within 1.17 times their covalent radii and 0.7 Å of both atoms' shortest: Ta–N 6.5 per nm² at 2.00 Å, Ta–Al 13.0 per nm² at 3.15 Å", "structure": {"cell_A": [[3.102, 0.0, 0.0], [0.0, 4.972, 0.0], [0.0, 0.0, 44.8]], "symbols": "Al N Al N Al N Al N Al N Al N Al N Al N Al N Al N Al N Al N Al N Al N C Ta Ta C Ta Ta C Ta Ta C Ta Ta C Ta Ta", "substrate_atoms": 28, "positions_from_the_learned_potential_A": [[3.1, 4.84, 7.01], [3.1, 3.09, 6.81], [1.55, 2.5, 7.58], [1.55, 0.6, 7.64], [1.55, 4.95, 9.49], [1.55, 3.06, 9.45], [3.1, 2.49, 10.33], [3.1, 0.59, 10.34], [3.1, 4.96, 12.13], [3.1, 3.07, 12.13], [1.55, 2.48, 13.03], [1.55, 0.58, 13.03], [1.55, 4.96, 14.82], [1.55, 3.07, 14.82], [0.0, 2.48, 15.71], [0.0, 0.58, 15.71], [3.1, 4.96, 17.5], [3.1, 3.07, 17.5], [1.55, 2.48, 18.4], [1.55, 0.58, 18.4], [1.55, 4.96, 20.17], [1.55, 3.06, 20.2], [0.0, 2.47, 21.07], [0.0, 0.58, 21.08], [0.0, 4.96, 22.84], [0.0, 3.08, 22.89], [1.55, 2.54, 23.83], [1.55, 0.6, 23.72], [1.55, 3.92, 37.99], [3.1, 2.85, 37.27], [1.55, 0.29, 36.43], [3.1, 4.05, 35.49], [1.55, 2.79, 34.55], [3.1, 0.35, 33.7], [1.55, 4.06, 32.8], [3.1, 2.79, 31.91], [1.55, 0.36, 31.01], [3.1, 4.06, 30.12], [1.55, 2.81, 29.21], [3.1, 0.37, 28.36], [1.55, 4.08, 27.45], [0.0, 2.85, 26.53], [1.55, 0.45, 25.72]], "relaxed_positions_A": [[3.1, 4.84, 7.01], [3.1, 3.09, 6.81], [1.55, 2.5, 7.58], [1.55, 0.6, 7.64], [1.55, 4.95, 9.49], [1.55, 3.06, 9.45], [3.1, 2.49, 10.33], [3.1, 0.59, 10.34], [3.1, 4.96, 12.13], [3.1, 3.07, 12.13], [1.55, 2.48, 13.03], [1.55, 0.58, 13.03], [1.55, 4.96, 14.82], [1.55, 3.07, 14.82], [0.0, 2.48, 15.71], [0.0, 0.58, 15.71], [3.1, 4.96, 17.5], [3.1, 3.07, 17.5], [1.55, 2.48, 18.4], [1.55, 0.58, 18.4], [1.55, 4.96, 20.19], [1.55, 3.06, 20.19], [-0.0, 2.47, 21.1], [-0.0, 0.58, 21.07], [-0.0, 4.96, 22.86], [-0.0, 3.08, 22.89], [1.55, 2.57, 23.87], [1.55, 0.61, 23.7], [1.55, 3.98, 38.05], [3.1, 2.9, 37.32], [1.55, 0.34, 36.49], [3.1, 4.1, 35.55], [1.55, 2.84, 34.6], [3.1, 0.4, 33.76], [1.55, 4.11, 32.86], [3.1, 2.85, 31.96], [1.55, 0.41, 31.07], [3.1, 4.12, 30.17], [1.55, 2.86, 29.29], [3.1, 0.4, 28.38], [1.55, 4.09, 27.49], [-0.0, 2.86, 26.6], [1.55, 0.41, 25.7]], "largest_force_eV_per_A": 0.057}, "run_times": ["structure search with the learned potential PET-MAD and D3 (43 atoms): 119 s on 16 vCPUs (AMD EPYC).", "r²SCAN+rVV10 potentials and edges of a bulk crystal in our DFT code (4 atoms): 4 s on 16 vCPUs (AMD EPYC).", "HSE06 band edges of a bulk crystal in our DFT code (4 atoms): 8 s on 16 vCPUs (Intel Xeon).", "r²SCAN+rVV10 relaxation of a slab in our DFT code, 7 runs (15 to 43 atoms): 21 to 98 s each on 16 vCPUs (AMD EPYC).", "r²SCAN+rVV10 single point of a slab in our DFT code, 7 runs (15 to 43 atoms): 15 to 88 s each on 16 vCPUs (AMD EPYC)."]}